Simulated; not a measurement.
{"material": "I4/mmm Ba₂ZrO₄(001) on Pnma LaYO₃(100)", "family": "junctions of semiconductors and insulators", "design": {"substrate": "LaYO3", "film": "Ba2ZrO4", "fit": 1}, "method": "One abrupt interface between two stoichiometric slabs in vacuum, at 0 K, with the film strained to the substrate. Indices are on the axes of each space group's standard setting. Each crystal was relaxed beforehand in r²SCAN+rVV10 in VASP. The learned potential PET-MAD ranked its faces and endings, and with D3 chose the arrangement, and but for magnetic metals and some other magnets set the film's thinning and inner displacements and each slab's far face, which DFT holds as they are. r²SCAN+rVV10 in our DFT code (PAW, 480 eV, dipole correction) relaxed up to 6 Å on each side of the interface, and the same atoms of each slab alone, for up to three pairs of endings. The values are those of the pair with the highest work of separation less the cost of its two cuts, which is the potential's less what the bare slabs gain in DFT. Band edges are those of the unstrained bulk crystals in HSE06, plus any spin–orbit shift from r²SCAN in VASP, lined up by the atoms' potentials in each slab's middle, and followed to the interface along any field there.", "check_against_measurements": {"summary": "The valence offsets were compared with published measurements on 103 pairs, whatever face was measured, and the conduction offsets on 40, many of them derived from measured gaps. They were 0.91 and 0.93 eV off (root mean square). Half of the valence offsets were within 0.38 eV, but 19 missed by over 1 eV, and the worst by 3.9 eV. Sorted afterwards, those with a face that is said to be made neutral by a partly filled plane, or with a warning of a field, did no better than predicting no change, and those with a gap of over 6 eV were about 1.2 eV off. The work and the dipole are unchecked. About a fifth of the library was added after this comparison: most of its magnets, ordered alloys and semimetals, every crystal of over 24 atoms, and those with Pr, Nd or a noble gas.", "properties": {"valence offset": {"bar": "missed, with a mean error in a change of 0.92 eV, against a bar of 0.35 and 1.76 for predicting no change", "least_change_taken_as_resolved": "0.95 eV"}, "conduction offset": {"bar": "missed, with a mean error in a change of 0.70 eV, against a bar of 0.35 and 1.42 for predicting no change", "least_change_taken_as_resolved": "0.95 eV"}}}, "known_limit": "Our DFT code often warns that a k-mesh, which is shifted off Γ, lacks the crystal's symmetry. For 107 bulk crystals with that warning, the HSE06 gaps were within 0.1 eV of VASP's. Its effect on the slabs is untested.", "warnings": ["Nothing tests how far the two crystals would react in time, or whether this interface could be grown. Other faces, endings or oxygen contents can give very different values."], "substrate": {"formula": "LaYO3", "space_group": "Pnma", "lattice_lengths_A": [6.075, 8.487, 5.868], "face": "(100)", "cells_in_the_ending": 1, "outer_planes_before_relaxing": "O₂, LaO at 0.8 Å, Y₂ at 1.2 Å, LaO at 1.5 Å", "on_the_relaxed_bare_face": "each element's outermost atom lies at a depth of 0.0 Å for O, 0.6 Å for La and 0.8 Å for Y", "hse06_gap_eV": 6.36, "r2scan_rvv10_gap_without_spin_orbit_coupling_eV": 4.99, "spin_orbit_coupling_included": true, "bare_ionisation_energy_eV": 6.52, "bare_electron_affinity_eV": 0.17}, "film": {"formula": "Ba2ZrO4", "space_group": "I4/mmm", "lattice_lengths_A": [4.182, 4.182, 13.431], "face": "(001)", "cells_in_the_ending": 1, "outer_planes_before_relaxing": "BaO, ZrO₂ at 2.1 Å", "on_the_relaxed_bare_face": "each element's outermost atom lies at a depth of 0.0 Å for O, 0.0 Å for Ba and 2.1 Å for Zr", "note": "The lattice lengths are the unstrained crystal's, and the bare levels the strained film's.", "hse06_gap_eV": 4.61, "r2scan_rvv10_gap_without_spin_orbit_coupling_eV": 3.61, "spin_orbit_coupling_included": true, "bare_ionisation_energy_eV": 4.52, "bare_electron_affinity_eV": -0.09}, "fit": "6 cells of Ba₂ZrO₄(001) on 2 of LaYO₃(100), with [1-10] along [001], in 99.6 Å² and 246 atoms; the film is strained by −0.8% and −4.3% in the plane and +2.0% along its normal", "values": {"valence_offset_eV": 0.37, "conduction_offset_eV": -1.37, "work_of_separation_J_per_m2": 0.71, "shortest_distance_across_A": 2.58, "interface_dipole_eV": -1.63, "alignment": "straddling (type I), with the lower conduction edge in Ba₂ZrO₄ and the higher valence edge in Ba₂ZrO₄"}, "standard_errors": {}, "definitions": {"valence_offset_eV": "The film's valence edge less the substrate's.", "conduction_offset_eV": "The film's conduction edge less the substrate's.", "work_of_separation_J_per_m2": "The energy to part the interface into two relaxed slabs, with the film still strained.", "shortest_distance_across_A": "The shortest distance between an atom of the substrate and one of the film.", "interface_dipole_eV": "How far joining raises the film's levels against the substrate's, from where a common vacuum level puts them."}, "search": ["the learned potential PET-MAD, with D3's dispersion, relaxed 32 placings, and has a work of separation of 0.78 J/m² for this one", "LaYO₃ ends, before relaxing and in one cell of its face, in O₂, LaO at 0.8 Å, Y₂ at 1.2 Å, LaO at 1.5 Å", "Ba₂ZrO₄ ends, before relaxing and in one cell of its face, in BaO, ZrO₂ at 2.1 Å"], "other_endings": [], "bonding": "shortest distance across 2.58 Å (O–La, the film's atom first); contacts within 1.17 times their covalent radii and 0.7 Å of both atoms' shortest: O–La 3.0 per nm² at 2.58–2.89 Å, Ba–O 9.0 per nm² at 2.58–3.17 Å, O–Y 2.0 per nm² at 2.67–2.92 Å, Ba–Y 2.0 per nm² at 3.32–3.34 Å, Ba–La 1.0 per nm² at 3.41 Å", "structure": {"cell_A": [[5.868, 0.0, 0.0], [0.0, 16.974, 0.0], [0.0, 0.0, 50.4]], "symbols": "O O O La Y Y La O O O O O O La Y Y La O O O O O O La Y Y La O O O O O O La Y Y La O O O O O O La Y Y La O O O O O O La Y Y La O O O O O O La Y Y La O O O O O O La Y Y La O O O O O O La Y Y La O O O O O O La Y Y La O O O O O O La Y Y La O O O O O O La Y Y La O O O O Ba Zr O O Ba O O Ba Zr O O Ba O O Ba Zr O O Ba O O Ba Zr O O Ba O O Ba Zr O O Ba O O Ba Zr O O Ba O O Ba Zr O O Ba O O Ba Zr O O Ba O O Ba Zr O O Ba O O Ba Zr O O Ba O O Ba Zr O O Ba O O Ba Zr O O Ba O O Ba Zr O O Ba O O Ba Zr O O Ba O O Ba Zr O O Ba O O Ba Zr O O Ba O O Ba Zr O O Ba O O Ba Zr O O Ba O", "substrate_atoms": 120, "positions_from_the_learned_potential_A": [[5.12, 4.11, 6.8], [5.12, 0.13, 6.8], [2.28, 2.12, 7.27], [5.82, 6.36, 7.45], [3.1, 0.1, 7.66], [3.1, 4.14, 7.66], [0.06, 2.12, 7.76], [3.57, 6.36, 7.87], [1.27, 4.88, 8.82], [1.27, 7.86, 8.82], [4.01, 3.69, 9.53], [4.01, 0.55, 9.53], [0.77, 2.12, 10.21], [2.8, 6.37, 10.3], [0.03, 0.01, 10.62], [0.03, 4.23, 10.62], [3.02, 2.12, 10.98], [5.15, 6.37, 10.92], [1.81, 4.83, 11.82], [1.81, 7.9, 11.82], [4.74, 3.66, 12.5], [4.74, 0.59, 12.5], [2.17, 2.12, 13.32], [0.09, 6.37, 13.38], [2.93, 0.0, 13.68], [2.93, 4.24, 13.68], [5.77, 2.12, 13.98], [3.7, 6.37, 14.04], [1.13, 4.83, 14.86], [1.13, 7.9, 14.86], [4.06, 3.66, 15.54], [4.06, 0.59, 15.54], [0.76, 2.12, 16.35], [2.84, 6.37, 16.41], [0.0, 0.0, 16.72], [0.0, 4.24, 16.72], [3.03, 2.12, 17.02], [5.1, 6.37, 17.08], [1.81, 4.83, 17.89], [1.81, 7.9, 17.89], [4.74, 3.66, 18.58], [4.74, 0.59, 18.58], [2.2, 2.1, 19.43], [0.08, 6.41, 19.31], [2.95, 16.96, 19.86], [2.94, 4.21, 19.65], [5.75, 2.04, 20.07], [3.68, 6.37, 19.92], [1.09, 4.88, 20.76], [1.1, 7.9, 20.85], [4.02, 3.79, 21.58], [4.23, 0.78, 21.64], [0.65, 2.31, 22.6], [2.85, 6.34, 22.17], [0.22, 0.12, 22.86], [0.05, 4.47, 22.52], [2.92, 2.46, 23.07], [4.93, 6.33, 23.04], [1.93, 4.7, 23.58], [2.1, 8.06, 23.56], [5.12, 12.59, 6.8], [5.12, 8.62, 6.8], [2.28, 10.61, 7.27], [5.82, 14.85, 7.45], [3.1, 8.58, 7.66], [3.1, 12.63, 7.66], [0.06, 10.61, 7.76], [3.57, 14.85, 7.87], [1.27, 13.36, 8.82], [1.27, 16.34, 8.82], [4.01, 12.18, 9.53], [4.01, 9.03, 9.53], [0.77, 10.61, 10.21], [2.8, 14.85, 10.3], [0.03, 8.5, 10.62], [0.03, 12.72, 10.62], [3.02, 10.61, 10.98], [5.15, 14.85, 10.92], [1.81, 13.32, 11.82], [1.81, 16.39, 11.82], [4.74, 12.14, 12.5], [4.74, 9.07, 12.5], [2.17, 10.61, 13.32], [0.09, 14.85, 13.38], [2.93, 8.49, 13.68], [2.93, 12.73, 13.68], [5.77, 10.61, 13.98], [3.7, 14.85, 14.04], [1.13, 13.32, 14.86], [1.13, 16.39, 14.86], [4.06, 12.14, 15.54], [4.06, 9.07, 15.54], [0.76, 10.61, 16.35], [2.84, 14.85, 16.41], [0.0, 8.49, 16.72], [0.0, 12.73, 16.72], [3.03, 10.61, 17.02], [5.1, 14.85, 17.08], [1.81, 13.32, 17.89], [1.81, 16.39, 17.89], [4.74, 12.14, 18.58], [4.74, 9.07, 18.58], [2.2, 10.62, 19.47], [0.1, 14.81, 19.51], [2.95, 8.53, 19.69], [2.95, 12.72, 19.91], [5.74, 10.69, 20.13], [3.69, 14.85, 20.36], [0.96, 13.06, 20.88], [0.99, 16.59, 20.87], [4.26, 11.91, 21.64], [4.13, 8.94, 21.59], [0.61, 10.42, 22.92], [3.18, 14.96, 22.92], [0.09, 8.22, 22.69], [0.24, 12.66, 22.99], [3.0, 10.27, 23.11], [5.48, 14.9, 23.26], [2.33, 12.9, 23.54], [2.28, 0.02, 23.6], [3.22, 15.04, 43.6], [0.3, 15.05, 43.52], [3.22, 15.04, 41.5], [4.69, 16.46, 41.5], [4.68, 13.62, 41.5], [0.29, 15.05, 39.44], [3.22, 15.05, 39.33], [0.29, 15.04, 36.8], [3.23, 15.05, 36.69], [0.29, 15.04, 34.65], [4.69, 13.63, 34.65], [4.69, 16.46, 34.65], [3.23, 15.05, 32.61], [0.29, 15.04, 32.5], [3.13, 15.03, 30.02], [0.31, 15.05, 29.9], [3.22, 15.04, 27.92], [4.75, 16.38, 27.97], [4.63, 13.56, 28.0], [0.28, 15.04, 25.86], [3.35, 15.02, 25.78], [3.22, 3.73, 43.6], [0.3, 3.73, 43.52], [3.22, 3.73, 41.5], [4.69, 5.14, 41.5], [4.68, 2.31, 41.5], [0.29, 3.73, 39.44], [3.22, 3.73, 39.33], [0.29, 3.73, 36.8], [3.23, 3.73, 36.69], [0.29, 3.73, 34.65], [4.69, 2.31, 34.65], [4.69, 5.14, 34.65], [3.23, 3.73, 32.61], [0.29, 3.73, 32.5], [3.1, 3.8, 29.85], [0.31, 3.76, 29.82], [3.26, 3.71, 27.69], [4.84, 4.99, 27.71], [4.6, 2.21, 28.02], [0.34, 3.66, 25.75], [3.51, 3.32, 25.56], [0.29, 0.9, 43.6], [3.23, 0.9, 43.52], [0.29, 0.9, 41.5], [1.76, 2.31, 41.5], [1.75, 16.45, 41.5], [3.22, 0.9, 39.44], [0.29, 0.9, 39.33], [3.22, 0.9, 36.8], [0.29, 0.9, 36.69], [3.23, 0.9, 34.65], [1.76, 16.46, 34.65], [1.76, 2.31, 34.65], [0.29, 0.9, 32.61], [3.22, 0.9, 32.5], [0.4, 0.92, 29.98], [3.19, 0.94, 29.89], [0.26, 0.9, 27.83], [1.65, 2.4, 27.67], [1.8, 16.51, 27.85], [3.21, 0.7, 25.93], [0.06, 0.81, 25.69], [3.22, 9.38, 43.6], [0.3, 9.39, 43.52], [3.22, 9.39, 41.5], [4.69, 10.8, 41.5], [4.68, 7.96, 41.5], [0.29, 9.39, 39.44], [3.22, 9.39, 39.33], [0.29, 9.39, 36.8], [3.23, 9.39, 36.69], [0.29, 9.39, 34.65], [4.69, 7.97, 34.65], [4.69, 10.8, 34.65], [3.23, 9.39, 32.61], [0.29, 9.38, 32.5], [3.12, 9.42, 29.91], [0.32, 9.33, 29.84], [3.25, 9.4, 27.78], [4.81, 10.71, 27.93], [4.59, 7.89, 27.92], [0.33, 9.51, 25.79], [3.47, 9.65, 25.56], [0.29, 6.56, 43.6], [3.23, 6.56, 43.52], [0.29, 6.56, 41.5], [1.76, 7.97, 41.5], [1.75, 5.14, 41.5], [3.22, 6.56, 39.44], [0.29, 6.56, 39.33], [3.22, 6.56, 36.8], [0.29, 6.56, 36.69], [3.23, 6.56, 34.65], [1.76, 5.14, 34.65], [1.76, 7.97, 34.65], [0.29, 6.56, 32.61], [3.22, 6.55, 32.5], [0.41, 6.52, 29.9], [3.2, 6.54, 29.8], [0.3, 6.57, 27.67], [1.72, 8.07, 27.67], [1.89, 5.23, 27.47], [3.24, 6.64, 25.57], [0.07, 6.82, 25.71], [0.29, 12.21, 43.6], [3.23, 12.22, 43.52], [0.29, 12.22, 41.5], [1.76, 13.63, 41.5], [1.75, 10.79, 41.5], [3.22, 12.22, 39.44], [0.29, 12.22, 39.33], [3.22, 12.21, 36.8], [0.29, 12.22, 36.69], [3.23, 12.21, 34.65], [1.76, 10.8, 34.65], [1.76, 13.63, 34.65], [0.29, 12.22, 32.61], [3.22, 12.21, 32.5], [0.39, 12.18, 29.96], [3.2, 12.18, 29.89], [0.28, 12.22, 27.85], [1.7, 13.69, 27.81], [1.82, 10.88, 27.68], [3.21, 12.37, 25.9], [0.06, 12.32, 25.63]], "relaxed_positions_A": [[5.12, 4.11, 6.8], [5.12, 0.13, 6.8], [2.28, 2.12, 7.27], [5.82, 6.36, 7.45], [3.1, 0.1, 7.66], [3.1, 4.14, 7.66], [0.06, 2.12, 7.76], [3.57, 6.36, 7.87], [1.27, 4.88, 8.82], [1.27, 7.86, 8.82], [4.01, 3.69, 9.53], [4.01, 0.55, 9.53], [0.77, 2.12, 10.21], [2.8, 6.37, 10.3], [0.03, 0.01, 10.62], [0.03, 4.23, 10.62], [3.02, 2.12, 10.98], [5.15, 6.37, 10.92], [1.81, 4.83, 11.82], [1.81, 7.9, 11.82], [4.74, 3.66, 12.5], [4.74, 0.59, 12.5], [2.17, 2.12, 13.32], [0.09, 6.37, 13.38], [2.93, 0.0, 13.68], [2.93, 4.24, 13.68], [5.77, 2.12, 13.98], [3.7, 6.37, 14.04], [1.13, 4.83, 14.86], [1.13, 7.9, 14.86], [4.06, 3.66, 15.54], [4.06, 0.59, 15.54], [0.76, 2.12, 16.35], [2.84, 6.37, 16.41], [0.0, 0.0, 16.72], [0.0, 4.24, 16.72], [3.03, 2.12, 17.02], [5.1, 6.37, 17.08], [1.81, 4.83, 17.89], [1.81, 7.9, 17.89], [4.74, 3.66, 18.58], [4.74, 0.59, 18.58], [2.2, 2.11, 19.44], [0.07, 6.41, 19.33], [2.96, 16.97, 19.86], [2.94, 4.21, 19.66], [5.76, 2.04, 20.07], [3.67, 6.37, 19.91], [1.08, 4.85, 20.77], [1.1, 7.92, 20.86], [4.02, 3.8, 21.58], [4.24, 0.77, 21.62], [0.64, 2.3, 22.62], [2.85, 6.35, 22.19], [0.21, 0.11, 22.86], [0.05, 4.46, 22.54], [2.92, 2.46, 23.09], [4.95, 6.33, 23.01], [1.92, 4.71, 23.59], [2.09, 8.08, 23.56], [5.12, 12.59, 6.8], [5.12, 8.62, 6.8], [2.28, 10.61, 7.27], [5.82, 14.85, 7.45], [3.1, 8.58, 7.66], [3.1, 12.63, 7.66], [0.06, 10.61, 7.76], [3.57, 14.85, 7.87], [1.27, 13.36, 8.82], [1.27, 16.34, 8.82], [4.01, 12.18, 9.53], [4.01, 9.03, 9.53], [0.77, 10.61, 10.21], [2.8, 14.85, 10.3], [0.03, 8.5, 10.62], [0.03, 12.72, 10.62], [3.02, 10.61, 10.98], [5.15, 14.85, 10.92], [1.81, 13.32, 11.82], [1.81, 16.39, 11.82], [4.74, 12.14, 12.5], [4.74, 9.07, 12.5], [2.17, 10.61, 13.32], [0.09, 14.85, 13.38], [2.93, 8.49, 13.68], [2.93, 12.73, 13.68], [5.77, 10.61, 13.98], [3.7, 14.85, 14.04], [1.13, 13.32, 14.86], [1.13, 16.39, 14.86], [4.06, 12.14, 15.54], [4.06, 9.07, 15.54], [0.76, 10.61, 16.35], [2.84, 14.85, 16.41], [0.0, 8.49, 16.72], [0.0, 12.73, 16.72], [3.03, 10.61, 17.02], [5.1, 14.85, 17.08], [1.81, 13.32, 17.89], [1.81, 16.39, 17.89], [4.74, 12.14, 18.58], [4.74, 9.07, 18.58], [2.2, 10.62, 19.48], [0.1, 14.81, 19.51], [2.95, 8.53, 19.7], [2.96, 12.72, 19.9], [5.75, 10.68, 20.15], [3.69, 14.85, 20.33], [0.98, 13.08, 20.88], [1.0, 16.58, 20.87], [4.27, 11.95, 21.64], [4.14, 8.95, 21.58], [0.61, 10.44, 22.88], [3.16, 14.94, 22.9], [0.09, 8.23, 22.71], [0.23, 12.67, 22.99], [2.98, 10.3, 23.1], [5.47, 14.9, 23.27], [2.32, 12.89, 23.55], [2.27, -0.01, 23.59], [3.22, 15.04, 43.61], [0.3, 15.04, 43.53], [3.23, 15.04, 41.51], [4.69, 16.45, 41.51], [4.68, 13.62, 41.51], [0.29, 15.04, 39.45], [3.22, 15.04, 39.34], [0.29, 15.04, 36.81], [3.23, 15.04, 36.7], [0.29, 15.04, 34.66], [4.69, 13.63, 34.66], [4.69, 16.45, 34.66], [3.23, 15.04, 32.62], [0.29, 15.04, 32.51], [3.15, 15.03, 30.04], [0.31, 15.05, 29.9], [3.23, 15.03, 27.93], [4.76, 16.38, 27.97], [4.63, 13.56, 28.0], [0.3, 15.04, 25.85], [3.35, 15.01, 25.78], [3.22, 3.72, 43.61], [0.3, 3.73, 43.53], [3.23, 3.72, 41.51], [4.69, 5.14, 41.51], [4.68, 2.3, 41.51], [0.29, 3.73, 39.45], [3.22, 3.73, 39.34], [0.29, 3.72, 36.81], [3.23, 3.73, 36.7], [0.29, 3.72, 34.66], [4.69, 2.31, 34.66], [4.69, 5.14, 34.66], [3.23, 3.73, 32.62], [0.29, 3.72, 32.51], [3.12, 3.79, 29.85], [0.31, 3.76, 29.82], [3.26, 3.71, 27.69], [4.84, 5.0, 27.7], [4.61, 2.21, 28.0], [0.35, 3.63, 25.74], [3.51, 3.31, 25.54], [0.29, 0.89, 43.61], [3.23, 0.9, 43.53], [0.29, 0.9, 41.51], [1.76, 2.31, 41.51], [1.75, 16.45, 41.51], [3.23, 0.9, 39.45], [0.29, 0.9, 39.34], [3.23, 0.89, 36.81], [0.29, 0.9, 36.7], [3.23, 0.89, 34.66], [1.76, 16.46, 34.66], [1.76, 2.31, 34.66], [0.29, 0.9, 32.62], [3.23, 0.89, 32.51], [0.4, 0.92, 29.98], [3.19, 0.94, 29.89], [0.27, 0.9, 27.84], [1.66, 2.4, 27.68], [1.81, 16.51, 27.86], [3.22, 0.69, 25.93], [0.07, 0.81, 25.69], [3.22, 9.38, 43.61], [0.3, 9.39, 43.53], [3.23, 9.38, 41.51], [4.69, 10.8, 41.51], [4.68, 7.96, 41.51], [0.29, 9.38, 39.45], [3.22, 9.38, 39.34], [0.29, 9.38, 36.81], [3.23, 9.38, 36.7], [0.29, 9.38, 34.66], [4.69, 7.97, 34.66], [4.69, 10.79, 34.66], [3.23, 9.38, 32.62], [0.29, 9.38, 32.51], [3.13, 9.42, 29.91], [0.32, 9.32, 29.84], [3.26, 9.4, 27.78], [4.81, 10.71, 27.93], [4.59, 7.88, 27.9], [0.36, 9.52, 25.79], [3.48, 9.66, 25.55], [0.29, 6.55, 43.61], [3.23, 6.56, 43.53], [0.29, 6.55, 41.51], [1.76, 7.97, 41.51], [1.75, 5.13, 41.51], [3.23, 6.56, 39.45], [0.29, 6.56, 39.34], [3.23, 6.55, 36.81], [0.29, 6.55, 36.7], [3.23, 6.55, 34.66], [1.76, 5.14, 34.66], [1.76, 7.97, 34.66], [0.29, 6.55, 32.62], [3.23, 6.55, 32.51], [0.4, 6.52, 29.9], [3.2, 6.53, 29.79], [0.3, 6.57, 27.66], [1.72, 8.07, 27.68], [1.88, 5.22, 27.48], [3.23, 6.64, 25.57], [0.07, 6.84, 25.7], [0.29, 12.21, 43.61], [3.23, 12.22, 43.53], [0.29, 12.21, 41.51], [1.76, 13.63, 41.51], [1.75, 10.79, 41.51], [3.23, 12.21, 39.45], [0.29, 12.21, 39.34], [3.23, 12.21, 36.81], [0.29, 12.21, 36.7], [3.23, 12.21, 34.66], [1.76, 10.8, 34.66], [1.76, 13.62, 34.66], [0.29, 12.21, 32.62], [3.23, 12.21, 32.51], [0.39, 12.18, 29.97], [3.21, 12.17, 29.9], [0.28, 12.22, 27.86], [1.7, 13.68, 27.83], [1.82, 10.87, 27.7], [3.22, 12.37, 25.91], [0.06, 12.32, 25.63]], "largest_force_eV_per_A": 0.065}, "notes_on_the_results": {"warnings": ["In the slab of Ba₂ZrO₄, the elements' potentials have shifted from the bulk's by amounts that differ by 0.37 eV, and their mean places its edges."]}, "run_times": ["structure search with the learned potential PET-MAD and D3 (246 atoms): 539 s on 16 vCPUs (AMD EPYC).", "r²SCAN+rVV10 potentials and edges of a bulk crystal in our DFT code, 2 runs (7 to 20 atoms): 8 s each on 16 vCPUs (AMD EPYC).", "HSE06 band edges of a bulk crystal in our DFT code (20 atoms): 29 s on 60 vCPUs (AMD EPYC).", "HSE06 band edges of a bulk crystal in our DFT code (7 atoms): 9 s on 16 vCPUs (AMD EPYC).", "r²SCAN+rVV10 relaxation of a slab in our DFT code, 3 runs (120 to 246 atoms): 147 to 1,922 s each on 16 vCPUs (AMD EPYC, Intel Xeon).", "r²SCAN+rVV10 single point of a slab in our DFT code, 3 runs (120 to 246 atoms): 71 to 316 s each on 16 vCPUs (AMD EPYC)."]}